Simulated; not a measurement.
{"material": "P4/mmm TiAlN₂(001) [rock salt (100)] on C2/c Y₂SiO₅(10-1)", "family": "metals on semiconductors and insulators", "design": {"substrate": "Y2SiO5", "film": "TiAlN2", "fit": 1}, "method": "One abrupt interface between two stoichiometric slabs in vacuum, at 0 K, with the film strained to the substrate. Indices are on the axes of each space group's standard setting. Each crystal was relaxed beforehand in r²SCAN+rVV10 in VASP. The learned potential PET-MAD ranked its faces and endings, and with D3 chose the arrangement, and but for magnetic metals and some other magnets set the film's thinning and inner displacements and each slab's far face, which DFT holds as they are. r²SCAN+rVV10 in our DFT code (PAW, 480 eV, dipole correction) relaxed up to 6 Å on each side of the interface, and the same atoms of each slab alone, for up to three pairs of endings. The values are those of the pair with the highest work of separation less the cost of its two cuts, which is the potential's less what the bare slabs gain in DFT. Band edges are those of the unstrained bulk crystals in HSE06, plus any spin–orbit shift from r²SCAN in VASP, lined up by the atoms' potentials in each slab's middle, and followed to the interface along any field there.", "check_against_measurements": {"summary": "The barriers were compared with published measurements on 249 pairs, whatever face was measured and with a pair's two barriers related by its measured gap, and were 0.45 eV off for electrons and 0.53 for holes (root mean square), with the largest misses on wide gaps. Their differences between two substrates under one metal beat predicting none, though for electrons only narrowly without the gaps of over 5 eV, but those between two metals on one substrate didn't: they were 0.44 eV off against 0.38, though 70% of those measured at 0.2 eV or more had the right sign. The works were compared with those of 62 pairs, mostly from liquid drops on ceramics or glass and then raised by 28% (the median by which the solid metals' calculated surface energies exceed their liquids' measured surface tensions), and were 0.76 J/m² too high on average, most of all on nitrides, SiC and diamond, and their differences were worse than predicting none (1.04 against 0.54 J/m²). The dipole is unchecked. Where two metals' barriers were calculated to differ by 0.65 eV or more, the measured difference was typically a third of that, so a ranking of metals is the calculation's, and may not hold in real contacts. The 25 electron barriers that were calculated at 0.6 eV or less, with 1.5 eV or more for holes, were 0.5 eV too low on average. About a fifth of the library was added after this comparison: most of its magnets, ordered alloys and semimetals, every crystal of over 24 atoms, and those with Pr, Nd or a noble gas. Eleven electron barriers with those metals, seven of them Cr's, were then 0.77 eV off, or 0.43 without Cr on BN, which was 2.2 eV too low. Three more were stopped unfinished.", "properties": {"electron barrier": {"bar": "missed, with an error in a change of substrate of 0.63 eV, against a bar of 0.40 and 1.31 for predicting no change", "least_change_taken_as_resolved": "0.65 eV"}, "hole barrier": {"bar": "missed, with an error in a change of substrate of 0.80 eV, against a bar of 0.40 and 1.71 for predicting no change", "least_change_taken_as_resolved": "0.8 eV"}}, "failed": {"a barrier's change between two metals on one substrate": "an error of 0.44 eV, against a bar of 0.40 and 0.38 for predicting no change", "work of separation": "an error in a change of 1.04 J/m², against a bar of 0.45 and 0.54 for predicting no change"}}, "known_limit": "Against measurements of liquid metals on crystals with a gap, this method's works of separation did worse than predicting no change. They are those of ideal, clean faces, and can be many times the measured ones, above all on diamond, SiC and nitrides. Our DFT code often warns that a k-mesh, which is shifted off Γ, lacks the crystal's symmetry. For 107 bulk crystals with that warning, the HSE06 gaps were within 0.1 eV of VASP's. Its effect on the slabs is untested.", "warnings": ["Under this face, TiAlN₂'s ordered cell has planes with unlike shares of Al and Ti, where a random alloy's are alike. So its bare levels and the values belong to this ordering and ending, and needn't be the alloy's.", "Only those faces of Y₂SiO₅ that have small cells were tried, so it may have one of lower energy.", "TiAlN₂ is a small ordered cell, which stands for a crystal whose mixed atoms are usually disordered.", "Nothing tests how far the two crystals would react in time, or whether this interface could be grown. Other faces, endings or oxygen contents can give very different values."], "caution": "Some of these results are doubtful; see the notes after them.", "substrate": {"formula": "Y2SiO5", "space_group": "C2/c", "lattice_lengths_A": [14.412, 6.704, 10.377], "face": "(10-1)", "cells_in_the_ending": 1, "outer_planes_before_relaxing": "O₂, Y₂O₂ at 0.4 Å, Si₂O₂ at 1.2 Å, Y₂O₂ at 1.8 Å", "on_the_relaxed_bare_face": "each element's outermost atom lies at a depth of 0.0 Å for O, 0.6 Å for Y and 1.1 Å for Si", "hse06_gap_eV": 6.56, "r2scan_rvv10_gap_without_spin_orbit_coupling_eV": 5.42, "spin_orbit_coupling_included": true, "bare_ionisation_energy_eV": 7.17, "bare_electron_affinity_eV": 0.61}, "film": {"formula": "TiAlN2", "space_group": "P4/mmm", "lattice_lengths_A": [2.923, 2.923, 4.207], "face": "(001)", "cells_in_the_ending": 1, "outer_planes_before_relaxing": "TiN, AlN at 2.1 Å", "on_the_relaxed_bare_face": "each element's outermost atom lies at a depth of 0.0 Å for N, 0.1 Å for Ti and 2.1 Å for Al", "note": "The lattice lengths are the unstrained crystal's, and the bare levels the strained film's.", "bare_work_function_eV": 1.64}, "fit": "10 cells of TiAlN₂(001) on 1 of Y₂SiO₅(10-1), with [120] along [010], in 83.7 Å² and 248 atoms; the film is strained by +2.6% and −4.5% in the plane and +1.1% along its normal", "values": {"electron_barrier_eV": 1.92, "hole_barrier_eV": 4.64, "work_of_separation_J_per_m2": 1.52, "shortest_distance_across_A": 1.94, "interface_dipole_eV": -0.89}, "standard_errors": {}, "definitions": {"electron_barrier_eV": "The substrate's conduction edge less the Fermi level.", "hole_barrier_eV": "The Fermi level less the substrate's valence edge.", "work_of_separation_J_per_m2": "The energy to part the interface into two relaxed slabs, with the film still strained.", "shortest_distance_across_A": "The shortest distance between an atom of the substrate and one of the film.", "interface_dipole_eV": "How far joining raises the film's levels against the substrate's, from where a common vacuum level puts them."}, "search": ["the learned potential PET-MAD, with D3's dispersion, relaxed 32 placings of 4 pairs of endings, and has a work of separation of 1.40 J/m² for this one", "Y₂SiO₅ ends, before relaxing and in one cell of its face, in O₂, Y₂O₂ at 0.4 Å, Si₂O₂ at 1.2 Å, Y₂O₂ at 1.8 Å", "TiAlN₂ ends, before relaxing and in one cell of its face, in TiN, AlN at 2.1 Å", "TiAlN₂'s indices are on its ordered cell's axes, and its (001) is the (100) face of its parent rock salt"], "other_endings": ["in the same DFT with Y₂SiO₅ ending in O₄, Y₂ at 0.4 Å, Si₂O₂ at 1.0 Å, Y₂O₂ at 1.7 Å, which ranks 0.15 J/m² behind: electron barrier 1.29 eV, hole barrier 5.27 eV, dipole −1.28 eV and work of separation 1.25 J/m², with a bare ionisation energy of 8.19 eV for Y₂SiO₅ and Ti–O nearest across (its joined cell's furthest atom, of O, moved 0.70 Å)", "in the same DFT with Y₂SiO₅ ending in O₄, Y₂ at 0.4 Å, Si₂O₂ at 1.0 Å, Y₂O₂ at 1.7 Å and TiAlN₂ ending in AlN, TiN at 2.1 Å, which ranks 0.22 J/m² behind: electron barrier 0.64 eV, hole barrier 5.92 eV, dipole +0.25 eV and work of separation 1.19 J/m², with a bare ionisation energy of 8.19 eV for Y₂SiO₅, a bare work function of 2.52 eV for TiAlN₂ and Al–O nearest across (its joined cell's furthest atom, of O, moved 0.83 Å)"], "bonding": "shortest distance across 1.94 Å (Ti–O, the film's atom first); contacts within 1.17 times their covalent radii and 0.7 Å of both atoms' shortest: Ti–O 7.2 per nm² at 1.94–2.22 Å, N–Y 3.6 per nm² at 2.24–2.50 Å, Ti–Y 2.4 per nm² at 3.15–3.50 Å", "structure": {"cell_A": [[6.704, 0.0, 0.0], [0.0, 12.488, 0.0], [0.0, 0.0, 46.08]], "symbols": "O O O O Y Y Si Si O O Y Y O O O O O O O O Y Y O O Si Si Y Y O O O O O O O O Y Y Si Si O O Y Y O O O O O O O O Y Y O O Si Si Y Y O O O O O O O O Y Y Si Si O O Y Y O O O O O O O O Y Y O O Si Si Y Y O O O O O O O O Y Y Si Si O O Y Y O O O O O O O O Y Y O O Si Si Y Y O O O O Al N Ti N Al N Ti N Al N Ti N Al N Ti N Al N Ti N Al N Ti N Al N Ti N Al N Ti N Al N Ti N Al N Ti N Al N Ti N Al N Ti N Al N Ti N Al N Ti N Al N Ti N Al N Ti N Al N Ti N Al N Ti N Al N Ti N Al N Ti N Al N Ti N Al N Ti N Al N Ti N Al N Ti N Al N Ti N Al N Ti N Al N Ti N Al N Ti N Al N Ti N Al N Ti N", "substrate_atoms": 128, "positions_from_the_learned_potential_A": [[6.11, 12.44, 6.98], [3.95, 6.2, 6.98], [1.37, 5.32, 7.41], [1.98, 11.56, 7.41], [4.15, 11.78, 7.56], [5.9, 5.54, 7.56], [2.78, 5.9, 8.04], [0.57, 12.14, 8.04], [6.0, 3.56, 8.17], [4.06, 9.8, 8.17], [1.89, 9.42, 8.68], [1.46, 3.18, 8.68], [3.22, 4.62, 8.98], [0.14, 10.86, 8.99], [2.46, 7.21, 8.99], [0.9, 0.96, 8.98], [4.38, 12.09, 9.7], [5.68, 5.85, 9.7], [3.31, 2.07, 9.82], [0.04, 8.31, 9.82], [5.1, 9.9, 10.1], [4.96, 3.65, 10.1], [0.61, 3.32, 10.61], [2.74, 9.56, 10.61], [3.93, 0.82, 10.65], [6.12, 7.07, 10.65], [2.55, 7.39, 11.27], [0.8, 1.15, 11.27], [5.23, 1.47, 11.41], [4.82, 7.71, 11.41], [0.48, 6.57, 11.77], [2.87, 0.33, 11.77], [2.92, 5.27, 12.01], [0.43, 11.52, 12.01], [4.77, 10.41, 12.41], [5.29, 4.16, 12.41], [0.85, 4.43, 12.48], [2.5, 10.67, 12.48], [6.09, 11.03, 13.16], [3.96, 4.79, 13.16], [2.7, 8.52, 13.23], [0.65, 2.27, 13.23], [5.06, 1.94, 13.71], [4.99, 8.19, 13.71], [0.01, 9.72, 13.9], [3.34, 3.47, 13.9], [5.72, 12.25, 14.15], [4.33, 6.0, 14.15], [0.98, 4.72, 14.74], [2.37, 10.96, 14.74], [6.7, 7.25, 14.99], [3.36, 1.0, 14.99], [1.64, 2.53, 15.18], [1.71, 8.78, 15.18], [4.0, 8.45, 15.66], [6.06, 2.2, 15.66], [0.61, 5.93, 15.73], [2.74, 12.18, 15.73], [5.86, 0.05, 16.4], [4.2, 6.29, 16.4], [1.94, 6.56, 16.47], [1.41, 0.31, 16.47], [3.79, 11.69, 16.88], [6.27, 5.44, 16.88], [6.27, 10.4, 17.08], [3.79, 4.16, 17.08], [1.41, 3.05, 17.48], [1.94, 9.29, 17.48], [4.2, 9.55, 17.55], [5.86, 3.31, 17.55], [2.74, 3.67, 18.22], [0.61, 9.91, 18.22], [6.06, 1.16, 18.29], [4.0, 7.4, 18.29], [1.71, 7.07, 18.77], [1.64, 0.82, 18.77], [3.36, 2.36, 18.96], [6.7, 8.6, 18.96], [2.37, 4.89, 19.22], [0.98, 11.13, 19.22], [4.33, 9.84, 19.8], [5.72, 3.6, 19.8], [3.34, 12.37, 20.05], [0.01, 6.13, 20.05], [4.99, 7.66, 20.24], [5.06, 1.41, 20.24], [0.65, 1.08, 20.72], [2.7, 7.33, 20.72], [3.96, 11.06, 20.8], [6.09, 4.81, 20.8], [2.56, 5.16, 21.45], [0.8, 11.39, 21.42], [5.25, 11.71, 21.61], [4.81, 5.46, 21.6], [0.5, 4.3, 21.87], [2.83, 10.53, 21.85], [2.95, 2.86, 22.14], [0.36, 9.08, 21.88], [4.7, 8.2, 22.61], [5.32, 1.87, 22.65], [0.87, 2.22, 22.55], [2.43, 8.45, 22.53], [6.07, 8.88, 23.13], [4.03, 2.61, 23.32], [2.6, 6.36, 23.37], [0.85, 0.09, 23.42], [5.34, 12.38, 24.03], [4.85, 6.19, 23.95], [6.62, 7.81, 24.26], [3.61, 1.61, 24.56], [6.0, 10.27, 23.91], [4.29, 4.03, 24.01], [0.89, 2.45, 24.85], [2.41, 8.85, 24.8], [6.66, 5.08, 24.8], [3.52, 11.32, 24.62], [1.84, 0.27, 25.32], [1.63, 6.56, 25.36], [3.75, 6.09, 25.94], [6.44, 11.99, 26.14], [0.3, 3.74, 25.66], [3.3, 10.0, 25.54], [0.14, 9.69, 25.92], [3.7, 3.89, 26.1], [1.58, 4.36, 26.51], [2.14, 10.71, 26.48], [4.61, 9.44, 26.3], [5.73, 3.25, 26.53], [4.23, 4.95, 39.02], [6.23, 5.58, 39.1], [6.24, 5.57, 36.93], [4.23, 4.95, 36.92], [4.23, 4.95, 34.83], [6.24, 5.57, 34.83], [6.23, 5.59, 32.73], [4.23, 4.96, 32.75], [4.2, 4.96, 30.61], [6.21, 5.6, 30.67], [6.23, 5.58, 28.65], [4.22, 4.91, 28.58], [5.57, 7.45, 39.02], [0.87, 8.07, 39.1], [0.87, 8.07, 36.93], [5.57, 7.45, 36.92], [5.57, 7.45, 34.83], [0.87, 8.07, 34.83], [0.87, 8.08, 32.71], [5.56, 7.46, 32.74], [5.54, 7.48, 30.59], [0.85, 8.09, 30.63], [0.86, 8.03, 28.5], [5.53, 7.44, 28.59], [1.54, 6.2, 39.02], [3.55, 6.82, 39.1], [3.56, 6.82, 36.93], [1.54, 6.2, 36.92], [1.54, 6.2, 34.83], [3.55, 6.82, 34.83], [3.55, 6.83, 32.72], [1.54, 6.21, 32.73], [1.57, 6.24, 30.63], [3.54, 6.82, 30.6], [3.56, 6.78, 28.41], [1.53, 6.19, 28.6], [4.23, 11.2, 39.02], [6.23, 11.82, 39.1], [6.24, 11.82, 36.93], [4.23, 11.19, 36.92], [4.23, 11.19, 34.83], [6.24, 11.82, 34.83], [6.24, 11.8, 32.73], [4.23, 11.19, 32.73], [4.28, 11.18, 30.57], [6.24, 11.8, 30.63], [6.24, 11.88, 28.19], [4.23, 11.22, 28.57], [0.2, 9.95, 39.02], [2.21, 10.57, 39.1], [2.21, 10.57, 36.93], [0.2, 9.94, 36.92], [0.2, 9.94, 34.83], [2.21, 10.57, 34.83], [2.21, 10.56, 32.71], [0.2, 9.94, 32.75], [0.17, 9.96, 30.54], [2.2, 10.57, 30.61], [2.19, 10.58, 28.49], [0.17, 9.96, 28.46], [2.89, 8.7, 39.02], [4.89, 9.32, 39.1], [4.9, 9.32, 36.93], [2.88, 8.7, 36.92], [2.88, 8.7, 34.83], [4.9, 9.32, 34.83], [4.89, 9.32, 32.72], [2.88, 8.7, 32.73], [2.88, 8.7, 30.57], [4.89, 9.33, 30.6], [4.83, 9.31, 28.4], [2.86, 8.68, 28.58], [5.57, 1.21, 39.02], [0.87, 1.83, 39.1], [0.87, 1.83, 36.93], [5.57, 1.2, 36.92], [5.57, 1.2, 34.83], [0.87, 1.83, 34.83], [0.88, 1.82, 32.74], [5.57, 1.2, 32.74], [5.59, 1.16, 30.64], [0.92, 1.81, 30.67], [0.9, 1.83, 28.67], [5.6, 1.19, 28.67], [1.54, 12.45, 39.02], [3.55, 0.58, 39.1], [3.56, 0.58, 36.93], [1.54, 12.44, 36.92], [1.54, 12.44, 34.83], [3.55, 0.58, 34.83], [3.56, 0.57, 32.73], [1.54, 12.43, 32.74], [1.51, 12.4, 30.62], [3.55, 0.59, 30.63], [3.57, 0.6, 28.65], [1.55, 12.46, 28.57], [0.2, 3.7, 39.02], [2.21, 4.33, 39.1], [2.21, 4.33, 36.93], [0.2, 3.7, 36.92], [0.2, 3.7, 34.83], [2.21, 4.33, 34.83], [2.22, 4.33, 32.74], [0.2, 3.7, 32.74], [0.21, 3.71, 30.72], [2.23, 4.32, 30.67], [2.11, 4.32, 28.62], [0.22, 3.71, 28.82], [2.89, 2.46, 39.02], [4.89, 3.08, 39.1], [4.9, 3.08, 36.93], [2.88, 2.45, 36.92], [2.88, 2.45, 34.83], [4.9, 3.08, 34.83], [4.89, 3.08, 32.74], [2.89, 2.45, 32.75], [2.91, 2.46, 30.67], [4.88, 3.06, 30.68], [5.03, 3.06, 28.63], [2.91, 2.46, 28.43]], "relaxed_positions_A": [[6.11, 12.44, 6.98], [3.95, 6.2, 6.98], [1.37, 5.32, 7.41], [1.98, 11.56, 7.41], [4.15, 11.78, 7.56], [5.9, 5.54, 7.56], [2.78, 5.9, 8.04], [0.57, 12.14, 8.04], [6.0, 3.56, 8.17], [4.06, 9.8, 8.17], [1.89, 9.42, 8.68], [1.46, 3.18, 8.68], [3.22, 4.62, 8.98], [0.14, 10.86, 8.99], [2.46, 7.21, 8.99], [0.9, 0.96, 8.98], [4.38, 12.09, 9.7], [5.68, 5.85, 9.7], [3.31, 2.07, 9.82], [0.04, 8.31, 9.82], [5.1, 9.9, 10.1], [4.96, 3.65, 10.1], [0.61, 3.32, 10.61], [2.74, 9.56, 10.61], [3.93, 0.82, 10.65], [6.12, 7.07, 10.65], [2.55, 7.39, 11.27], [0.8, 1.15, 11.27], [5.23, 1.47, 11.41], [4.82, 7.71, 11.41], [0.48, 6.57, 11.77], [2.87, 0.33, 11.77], [2.92, 5.27, 12.01], [0.43, 11.52, 12.01], [4.77, 10.41, 12.41], [5.29, 4.16, 12.41], [0.85, 4.43, 12.48], [2.5, 10.67, 12.48], [6.09, 11.03, 13.16], [3.96, 4.79, 13.16], [2.7, 8.52, 13.23], [0.65, 2.27, 13.23], [5.06, 1.94, 13.71], [4.99, 8.19, 13.71], [0.01, 9.72, 13.9], [3.34, 3.47, 13.9], [5.72, 12.25, 14.15], [4.33, 6.0, 14.15], [0.98, 4.72, 14.74], [2.37, 10.96, 14.74], [6.7, 7.25, 14.99], [3.36, 1.0, 14.99], [1.64, 2.53, 15.18], [1.71, 8.78, 15.18], [4.0, 8.45, 15.66], [6.06, 2.2, 15.66], [0.61, 5.93, 15.73], [2.74, 12.18, 15.73], [5.86, 0.05, 16.4], [4.2, 6.29, 16.4], [1.94, 6.56, 16.47], [1.41, 0.31, 16.47], [3.79, 11.69, 16.88], [6.27, 5.44, 16.88], [6.27, 10.4, 17.08], [3.79, 4.16, 17.08], [1.41, 3.05, 17.48], [1.94, 9.29, 17.48], [4.2, 9.55, 17.55], [5.86, 3.31, 17.55], [2.74, 3.67, 18.22], [0.61, 9.91, 18.22], [6.06, 1.16, 18.29], [4.0, 7.4, 18.29], [1.71, 7.07, 18.77], [1.64, 0.82, 18.77], [3.36, 2.36, 18.96], [6.7, 8.6, 18.96], [2.37, 4.89, 19.22], [0.98, 11.13, 19.22], [4.33, 9.84, 19.8], [5.72, 3.6, 19.8], [3.34, 12.37, 20.05], [0.01, 6.13, 20.05], [4.99, 7.66, 20.24], [5.06, 1.41, 20.24], [0.65, 1.08, 20.72], [2.7, 7.33, 20.72], [3.96, 11.06, 20.8], [6.09, 4.81, 20.8], [2.56, 5.17, 21.47], [0.79, 11.4, 21.47], [5.24, 11.72, 21.6], [4.81, 5.47, 21.59], [0.52, 4.3, 21.85], [2.82, 10.52, 21.84], [3.0, 2.88, 21.94], [0.33, 9.07, 21.86], [4.67, 8.2, 22.6], [5.38, 1.94, 22.56], [0.93, 2.21, 22.55], [2.41, 8.45, 22.54], [6.05, 8.87, 23.13], [4.05, 2.65, 23.16], [2.59, 6.36, 23.4], [0.79, 0.11, 23.38], [5.33, 12.37, 24.03], [4.77, 6.19, 24.09], [6.58, 7.79, 24.24], [3.55, 1.56, 24.29], [6.01, 10.26, 23.91], [4.16, 4.03, 23.98], [0.83, 2.54, 24.77], [2.38, 8.86, 24.79], [6.56, 5.13, 24.85], [3.54, 11.31, 24.67], [1.82, 0.25, 25.38], [1.56, 6.55, 25.37], [3.67, 6.33, 26.15], [6.4, 11.97, 26.19], [0.23, 3.76, 25.66], [3.27, 9.99, 25.57], [0.12, 9.66, 25.95], [3.44, 3.25, 25.98], [1.56, 4.37, 26.47], [2.12, 10.67, 26.53], [4.58, 9.4, 26.33], [5.62, 3.27, 26.49], [4.19, 4.9, 39.08], [6.2, 5.52, 39.17], [6.2, 5.52, 36.99], [4.19, 4.89, 36.99], [4.19, 4.89, 34.89], [6.2, 5.52, 34.89], [6.18, 5.52, 32.75], [4.19, 4.9, 32.81], [4.16, 4.91, 30.61], [6.2, 5.54, 30.68], [6.21, 5.52, 28.65], [4.18, 4.84, 28.57], [5.53, 7.39, 39.08], [0.83, 8.02, 39.17], [0.84, 8.01, 36.99], [5.53, 7.39, 36.99], [5.53, 7.39, 34.89], [0.84, 8.01, 34.89], [0.83, 8.03, 32.74], [5.53, 7.4, 32.8], [5.47, 7.4, 30.6], [0.81, 8.04, 30.66], [0.87, 7.96, 28.49], [5.48, 7.38, 28.58], [1.51, 6.14, 39.08], [3.52, 6.77, 39.17], [3.52, 6.77, 36.99], [1.51, 6.14, 36.99], [1.51, 6.14, 34.89], [3.52, 6.77, 34.89], [3.53, 6.77, 32.78], [1.51, 6.15, 32.79], [1.57, 6.18, 30.65], [3.52, 6.77, 30.7], [3.57, 6.7, 28.05], [1.55, 6.12, 28.62], [4.19, 11.14, 39.08], [6.2, 11.76, 39.17], [6.2, 11.76, 36.99], [4.19, 11.14, 36.99], [4.19, 11.14, 34.89], [6.2, 11.76, 34.89], [6.18, 11.74, 32.78], [4.18, 11.13, 32.81], [4.22, 11.16, 30.57], [6.18, 11.74, 30.67], [6.17, 11.83, 28.2], [4.17, 11.21, 28.57], [0.17, 9.89, 39.08], [2.17, 10.51, 39.17], [2.18, 10.51, 36.99], [0.17, 9.89, 36.99], [0.17, 9.89, 34.89], [2.18, 10.51, 34.89], [2.17, 10.5, 32.75], [0.16, 9.89, 32.81], [0.12, 9.9, 30.54], [2.17, 10.48, 30.66], [2.16, 10.56, 28.54], [0.12, 9.9, 28.44], [2.85, 8.64, 39.08], [4.86, 9.26, 39.17], [4.86, 9.26, 36.99], [2.85, 8.64, 36.99], [2.85, 8.64, 34.89], [4.86, 9.26, 34.89], [4.86, 9.27, 32.76], [2.85, 8.64, 32.8], [2.87, 8.62, 30.58], [4.86, 9.28, 30.63], [4.77, 9.25, 28.43], [2.85, 8.6, 28.58], [5.53, 1.15, 39.08], [0.83, 1.77, 39.17], [0.84, 1.77, 36.99], [5.53, 1.15, 36.99], [5.53, 1.15, 34.89], [0.84, 1.77, 34.89], [0.82, 1.75, 32.78], [5.53, 1.14, 32.81], [5.54, 1.12, 30.62], [0.82, 1.75, 30.71], [0.91, 1.73, 28.5], [5.53, 1.18, 28.61], [1.51, 12.39, 39.08], [3.52, 0.52, 39.17], [3.52, 0.52, 36.99], [1.51, 12.38, 36.99], [1.51, 12.39, 34.89], [3.52, 0.52, 34.89], [3.55, 0.53, 32.76], [1.51, 12.37, 32.79], [1.47, 12.37, 30.68], [3.54, 0.52, 30.68], [3.47, 0.66, 28.5], [1.45, 12.35, 28.77], [0.17, 3.65, 39.08], [2.17, 4.27, 39.17], [2.18, 4.27, 36.99], [0.17, 3.64, 36.99], [0.17, 3.64, 34.89], [2.18, 4.27, 34.89], [2.22, 4.28, 32.77], [0.19, 3.65, 32.8], [0.21, 3.63, 30.73], [2.21, 4.28, 30.7], [2.14, 4.29, 28.61], [0.28, 3.62, 28.78], [2.85, 2.4, 39.08], [4.86, 3.02, 39.17], [4.86, 3.02, 36.99], [2.85, 2.39, 36.99], [2.85, 2.4, 34.89], [4.86, 3.02, 34.89], [4.86, 3.02, 32.76], [2.84, 2.39, 32.81], [2.85, 2.37, 30.62], [4.9, 3.04, 30.7], [5.1, 3.08, 28.61], [2.45, 1.57, 27.08]], "largest_force_eV_per_A": 0.048}, "notes_on_the_results": {"warnings": ["The joined cell has rearranged, moving an atom of Y in Y₂SiO₅ by 1.3 Å and an atom of N in TiAlN₂ by 1.7 Å, and another search could end elsewhere.", "The crystals have begun to react or mix, and the values include that. These atoms have lost at least half of their shortest bonds to their own crystal, and are bonded to the other: 1 N of TiAlN₂ (from Ti to Y)."]}, "run_times": ["structure search with the learned potential PET-MAD and D3 (248 atoms): 592 s on 16 vCPUs (Intel Xeon).", "r²SCAN+rVV10 potentials and edges of a bulk crystal in our DFT code (32 atoms): 22 s on 16 vCPUs (Intel Xeon).", "HSE06 band edges of a bulk crystal in our DFT code (32 atoms): 7 s on 60 vCPUs (AMD EPYC).", "r²SCAN+rVV10 relaxation of a slab in our DFT code, 8 runs (120 to 248 atoms): 150 to 3,682 s each on 16 vCPUs (Intel Xeon).", "r²SCAN+rVV10 single point of a slab in our DFT code, 3 runs (248 atoms): 294 to 377 s each on 60 vCPUs (AMD EPYC, Intel Xeon).", "r²SCAN+rVV10 single point of a slab in our DFT code, 4 runs (120 to 128 atoms): 125 to 568 s each on 16 vCPUs (Intel Xeon)."]}